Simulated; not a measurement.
{"series": "Adsorption of the compounds MMe3 on bare monoclinic HfO₂(-111), beyond DFT", "what_changes": "the central atom M", "about": "These values are gathered from the members' own records, and the series may have further members that aren't given here. A pair of members is compared in the methods that have both. The methods disagree on it if two put it in opposite orders, each by more than any stated margin, and it's otherwise too close to tell if one is within that margin. Signs are counted likewise. A percentage is null where the mean size is within the margin. Agreement between methods doesn't show that they're right.", "quantities": [{"quantity": "adsorption energy, in eV", "methods_and_checks": ["Plane-wave PAW DFT, with one adsorbate in a periodic slab's cell. A learned potential proposed the poses, r²SCAN+rVV10 relaxed the best, and the other functionals took its lowest structure, which they relaxed again on metals and left as it was elsewhere, so another form may be lower in them. Each value is for the lowest structure found in which the adsorbate stays whole, counted from the clean slab and the free adsorbate, and is negative for binding. A member that reacted in every start, or in effect in its lowest structure, is missing. Reactions weren't searched for and no barrier was calculated, so a member with no remark on a lower product may be only metastable too. Members can also differ in their cell, as each one's coverage shows, and unlike surfaces in their slab's thickness and in how fully they're ended. The methods beyond DFT are single points on r²SCAN+rVV10's structures. The RPA takes the whole slab and PBEsol's orbitals, and rSE adds renormalised single excitations. A CCSD(T)-corrected value is RPA+rSE's on the slab, or failing that r²SCAN+rVV10's, plus CCSD(T)'s difference from it on a capped cluster."], "members": [{"member": "AlMe3", "note": "0.8 per nm²; Al bonded to the surface's O at 1.79 Å; counted from the monomer, though its vapour can be largely dimers; in r²SCAN+rVV10 its class is unchecked against measurements; in RPA+rSE its class is unchecked against measurements", "RPA+rSE": -2.26, "RPA": -2.1, "r²SCAN+rVV10": -2.38, "rev-vdW-DF2": -1.98, "RPBE-D3": -1.87, "HSE06-D3": -2.49, "ωB97M-V": -2.42}, {"member": "GaMe3", "note": "0.8 per nm²; Ga bonded to the surface's O at 1.94 Å; in r²SCAN+rVV10 its class is unchecked against measurements; in RPA+rSE its class is unchecked against measurements", "RPA+rSE": -1.56, "RPA": -1.35, "r²SCAN+rVV10": -1.6, "rev-vdW-DF2": -1.21, "RPBE-D3": -1.09, "HSE06-D3": -1.68, "ωB97M-V": -1.62}, {"member": "InMe3", "note": "0.8 per nm²; In bonded to the surface's O at 2.16 Å; in r²SCAN+rVV10 its class is unchecked against measurements; in RPA+rSE its class is unchecked against measurements", "RPA+rSE": -1.53, "RPA": -1.31, "r²SCAN+rVV10": -1.58, "rev-vdW-DF2": -1.16, "RPBE-D3": -1.03, "HSE06-D3": -1.65, "ωB97M-V": -1.61}], "agreement": {"margin": 0.05, "all methods": {"on_each_member's_sign": {"agree": 3, "disagree": 0}, "on_each_pair's_order": {"agree": 2, "disagree": 0, "too_close_to_tell": 1}}, "RPA against RPA+rSE": {"on_each_member's_sign": {"agree": 3, "disagree": 0}, "on_each_pair's_order": {"agree": 2, "disagree": 0, "too_close_to_tell": 1}, "mean_difference": 0.197, "mean_absolute_difference_as_percent_of_the_mean_size": 11.0, "mean_absolute_difference_in_changes_between_members_as_percent_of_their_mean_size": 8.2}, "r²SCAN+rVV10 against RPA+rSE": {"on_each_member's_sign": {"agree": 3, "disagree": 0}, "on_each_pair's_order": {"agree": 2, "disagree": 0, "too_close_to_tell": 1}, "mean_difference": -0.07, "mean_absolute_difference_as_percent_of_the_mean_size": 3.9, "mean_absolute_difference_in_changes_between_members_as_percent_of_their_mean_size": 11.0}, "rev-vdW-DF2 against RPA+rSE": {"on_each_member's_sign": {"agree": 3, "disagree": 0}, "on_each_pair's_order": {"agree": 2, "disagree": 0, "too_close_to_tell": 1}, "mean_difference": 0.333, "mean_absolute_difference_as_percent_of_the_mean_size": 18.7, "mean_absolute_difference_in_changes_between_members_as_percent_of_their_mean_size": 12.3}, "RPBE-D3 against RPA+rSE": {"on_each_member's_sign": {"agree": 3, "disagree": 0}, "on_each_pair's_order": {"agree": 2, "disagree": 0, "too_close_to_tell": 1}, "mean_difference": 0.453, "mean_absolute_difference_as_percent_of_the_mean_size": 25.4, "mean_absolute_difference_in_changes_between_members_as_percent_of_their_mean_size": 15.1}, "HSE06-D3 against RPA+rSE": {"on_each_member's_sign": {"agree": 3, "disagree": 0}, "on_each_pair's_order": {"agree": 2, "disagree": 0, "too_close_to_tell": 1}, "mean_difference": -0.157, "mean_absolute_difference_as_percent_of_the_mean_size": 8.8, "mean_absolute_difference_in_changes_between_members_as_percent_of_their_mean_size": 15.1}, "ωB97M-V against RPA+rSE": {"on_each_member's_sign": {"agree": 3, "disagree": 0}, "on_each_pair's_order": {"agree": 2, "disagree": 0, "too_close_to_tell": 1}, "mean_difference": -0.1, "mean_absolute_difference_as_percent_of_the_mean_size": 5.6, "mean_absolute_difference_in_changes_between_members_as_percent_of_their_mean_size": 13.7}}}]}